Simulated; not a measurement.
{"series": "Ordered monolayers: R = phenyl; bare wurtzite ZnO(10-10); 3.98 molecules per nm²", "what_changes": "the head", "about": "These values are gathered from the members' own records, and the series may have further members that aren't given here. A pair of members is compared in the methods that have both. The methods disagree on it if two put it in opposite orders, each by more than any stated margin, and it's otherwise too close to tell if one is within that margin. Signs are counted likewise. A percentage is null where the mean size is within the margin. Agreement between methods doesn't show that they're right.", "quantities": [{"quantity": "the energy of the equation, per molecule, in eV", "methods_and_checks": ["Plane-wave PAW DFT in VASP 6.6.1, at 0 K with no vibrations. rev-vdW-DF2 relaxed the structures, and r²SCAN+rVV10, optB88-vdW and BEEF-vdW are single points on those. These calculations missed our marks against measured monolayers, as their changes of work function are off by 69 to 87%, mostly too negative, and their energies are unchecked. A second, harder search of 55 random layers found a packing over 0.1 eV lower for 3 of them, by up to 0.3 eV (16%). It moved their changes of work function, which depend strongly on the packing, by about 0.14 eV (12%) on average, and by up to 1.6 eV."], "members": [{"member": "R–COOH → RCOO* + H*", "rev-vdW-DF2": -2.37, "r²SCAN+rVV10": -2.59, "optB88-vdW": -2.63, "BEEF-vdW": -2.15}, {"member": "R–NH₂ → RNH₂*", "rev-vdW-DF2": -1.57, "r²SCAN+rVV10": -1.69, "optB88-vdW": -1.77, "BEEF-vdW": -1.25}, {"member": "R–OH → RO* + H*", "rev-vdW-DF2": -1.8, "r²SCAN+rVV10": -2.01, "optB88-vdW": -2.01, "BEEF-vdW": -1.43}, {"member": "R–PO(OH)₂ → RPO₃H* + H*", "note": "Protons moved as it relaxed. In each cell the molecules have given 3 to the face, where by the equation they give 2. The values are of the relaxed structure.", "rev-vdW-DF2": -3.2, "r²SCAN+rVV10": -3.51, "optB88-vdW": -3.49, "BEEF-vdW": -2.76}, {"member": "R–SH → RS* + H*", "rev-vdW-DF2": -2.16, "r²SCAN+rVV10": -2.33, "optB88-vdW": -2.36, "BEEF-vdW": -1.84}, {"member": "R–SO₃H → RSO₃* + H*", "rev-vdW-DF2": -2.68, "r²SCAN+rVV10": -2.97, "optB88-vdW": -2.99, "BEEF-vdW": -2.41}], "agreement": {"margin": 0.1, "all methods": {"on_each_member's_sign": {"agree": 6, "disagree": 0}, "on_each_pair's_order": {"agree": 15, "disagree": 0}}, "r²SCAN+rVV10 against rev-vdW-DF2": {"on_each_member's_sign": {"agree": 6, "disagree": 0}, "on_each_pair's_order": {"agree": 15, "disagree": 0}, "mean_difference": -0.22, "mean_absolute_difference_as_percent_of_the_mean_size": 9.6, "mean_absolute_difference_in_changes_between_members_as_percent_of_their_mean_size": 12.0}, "optB88-vdW against rev-vdW-DF2": {"on_each_member's_sign": {"agree": 6, "disagree": 0}, "on_each_pair's_order": {"agree": 15, "disagree": 0}, "mean_difference": -0.245, "mean_absolute_difference_as_percent_of_the_mean_size": 10.7, "mean_absolute_difference_in_changes_between_members_as_percent_of_their_mean_size": 7.9}, "BEEF-vdW against rev-vdW-DF2": {"on_each_member's_sign": {"agree": 6, "disagree": 0}, "on_each_pair's_order": {"agree": 15, "disagree": 0}, "mean_difference": 0.323, "mean_absolute_difference_as_percent_of_the_mean_size": 14.1, "mean_absolute_difference_in_changes_between_members_as_percent_of_their_mean_size": 12.7}}}, {"quantity": "the change of work function, in eV", "methods_and_checks": ["Plane-wave PAW DFT in VASP 6.6.1, at 0 K with no vibrations. rev-vdW-DF2 relaxed the structures, and r²SCAN+rVV10, optB88-vdW and BEEF-vdW are single points on those. These calculations missed our marks against measured monolayers, as their changes of work function are off by 69 to 87%, mostly too negative, and their energies are unchecked. A second, harder search of 55 random layers found a packing over 0.1 eV lower for 3 of them, by up to 0.3 eV (16%). It moved their changes of work function, which depend strongly on the packing, by about 0.14 eV (12%) on average, and by up to 1.6 eV."], "members": [{"member": "R–COOH → RCOO* + H*", "rev-vdW-DF2": -0.78, "r²SCAN+rVV10": -0.71, "optB88-vdW": -0.78, "BEEF-vdW": -0.66}, {"member": "R–NH₂ → RNH₂*", "rev-vdW-DF2": -1.92, "r²SCAN+rVV10": -1.9, "optB88-vdW": -1.93, "BEEF-vdW": -1.89}, {"member": "R–OH → RO* + H*", "rev-vdW-DF2": -0.12, "r²SCAN+rVV10": -0.04, "optB88-vdW": -0.12, "BEEF-vdW": 0.01}, {"member": "R–PO(OH)₂ → RPO₃H* + H*", "note": "Protons moved as it relaxed. In each cell the molecules have given 3 to the face, where by the equation they give 2. The values are of the relaxed structure.", "rev-vdW-DF2": -0.58, "r²SCAN+rVV10": -0.48, "optB88-vdW": -0.57, "BEEF-vdW": -0.43}, {"member": "R–SH → RS* + H*", "rev-vdW-DF2": -0.67, "r²SCAN+rVV10": -0.59, "optB88-vdW": -0.66, "BEEF-vdW": -0.54}, {"member": "R–SO₃H → RSO₃* + H*", "rev-vdW-DF2": -0.8, "r²SCAN+rVV10": -0.72, "optB88-vdW": -0.8, "BEEF-vdW": -0.66}], "agreement": {"margin": 0.3, "all methods": {"on_each_member's_sign": {"agree": 5, "disagree": 0, "too_close_to_tell": 1}, "on_each_pair's_order": {"agree": 9, "disagree": 0, "too_close_to_tell": 6}}, "r²SCAN+rVV10 against rev-vdW-DF2": {"on_each_member's_sign": {"agree": 5, "disagree": 0, "too_close_to_tell": 1}, "on_each_pair's_order": {"agree": 9, "disagree": 0, "too_close_to_tell": 6}, "mean_difference": 0.0717, "mean_absolute_difference_as_percent_of_the_mean_size": 8.8, "mean_absolute_difference_in_changes_between_members_as_percent_of_their_mean_size": 4.4}, "optB88-vdW against rev-vdW-DF2": {"on_each_member's_sign": {"agree": 5, "disagree": 0, "too_close_to_tell": 1}, "on_each_pair's_order": {"agree": 9, "disagree": 0, "too_close_to_tell": 6}, "mean_difference": 0.00167, "mean_absolute_difference_as_percent_of_the_mean_size": 0.6, "mean_absolute_difference_in_changes_between_members_as_percent_of_their_mean_size": 1.3}, "BEEF-vdW against rev-vdW-DF2": {"on_each_member's_sign": {"agree": 5, "disagree": 0, "too_close_to_tell": 1}, "on_each_pair's_order": {"agree": 9, "disagree": 0, "too_close_to_tell": 6}, "mean_difference": 0.117, "mean_absolute_difference_as_percent_of_the_mean_size": 14.4, "mean_absolute_difference_in_changes_between_members_as_percent_of_their_mean_size": 6.8}}}]}